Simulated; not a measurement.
{"formula": "La12Ru3In2", "space_group": "I4/mmm", "property": "plasma frequency and Fermi velocity", "method": {"name": "r²SCAN", "program": "The DFT code and BoltzTraP2 26.3.1", "known_error": "In our tests on 28 metals, its plasma frequencies missed the measured ones by 13% in the median and were mostly too high, most of all in the magnets Fe and FeSn, at 1.7 and 2.6 times the measured."}, "notes": ["BoltzTraP2 interpolated the bands from 120 irreducible k-points. The sums over the Fermi surface are at 300 K, without spin–orbit coupling. The plasma frequency is Drude's, unscreened. All electrons are taken to have one mean free path λ, which isn't calculated. Correlations that make electrons heavier are left out."], "structure": {"cell": {"a": 10.185, "c": 10.411}, "sites": [["La", "8h", 0.3194, 0.3194, 0], ["La", "16n", 0, 0.2394, 0.185], ["Ru", "2a", 0, 0, 0], ["Ru", "4e", 0, 0, 0.3488], ["In", "4c", 0, 0.5, 0]], "relaxed_in": "r²SCAN", "starting_structure": "a guess, made by putting other elements into a known structure and scaling its cell"}, "values": {"plasma_frequency_eV": 2.06, "rms_fermi_velocity_1e5_m_per_s": 2.19, "resistivity_times_mean_free_path_1e-16_ohm_m2": 28.2, "lowest_plasma_frequency_eV": 1.86, "highest_plasma_frequency_eV": 2.4, "resistivity_times_mean_free_path_along_best_axis_1e-16_ohm_m2": 22.2, "resistivity_times_mean_free_path_along_worst_axis_1e-16_ohm_m2": 32.5}, "ground_state": {"method": "r²SCAN", "program": "dft", "energy_above_hull_meV_per_atom": 81, "magnetic_order": "none"}, "notes_on_the_results": {"notes": ["The plasma frequency is 1.86 eV in the ab plane and 2.40 along c, with a root mean square of 2.06. On their own k-mesh, these sums have 1.07 states per eV and atom at the Fermi level.", "The resistivity times λ is 32.5 × 10⁻¹⁶ Ω m² in the ab plane and 22.2 along c, with a harmonic mean of 28.2."]}, "run_times": {"this_property": ["r²SCAN single point with band energies, 5 runs (17 atoms, 96 k-points): from 20 s (bands at 27 k-points) to 2.8 min (bands at 320 k-points) on 16 vCPUs, summing to 5.2 min.", "BoltzTraP2, band interpolation and Boltzmann transport, 3 runs (17 atoms, 11 bands): from 4 s (27 irreducible k-points) to 4 s (120 irreducible k-points) on 4 vCPUs (AMD EPYC), summing to 12 s.", "Together these used 83 vCPU-minutes."]}}